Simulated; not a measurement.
{"formula": "PtGeAs", "space_group": "P2_1/c", "property": "Bader charges", "method": {"name": "r²SCAN, with Bader's analysis of the density", "program": "our DFT code", "known_error": "In our tests on over 100 crystals, our DFT code's and VASP's mean charges of an element differed by 0.01 e in the median, and by about 0.3 e at most, in perchlorates, where our DFT code's match a calculation with all the electrons."}, "notes": ["A Bader charge is not an oxidation state: in a salt it's usually smaller, and in an alloy it also counts how the atoms share the space.", "Our own script averages the atoms' charges, and gives any maximum of the density on a bond between two like atoms of a non-metal or metalloid to those atoms.", "The values leave out spin–orbit coupling."], "caution": "The crystal's structure or ground state is in some doubt; see the notes after the results.", "structure": {"cell": {"a": 6.201, "b": 6.199, "c": 6.295, "beta": 115.29}, "sites": [["Pt", "4e", 0.2335, -0.0006, 0.216], ["Ge", "4e", 0.1629, 0.631, 0.3192], ["As", "4e", 0.3372, 0.1242, 0.6342]], "relaxed_in": "r²SCAN", "starting_structure": "a guess, made by putting other elements into another crystal's structure, and relaxing or resizing it with learned potentials"}, "values": {"mean_charges_e": {"Pt": -0.6, "Ge": 0.6, "As": 0.0}, "mean_basin_volumes_Å3": {"Pt": 20.0, "Ge": 15.7, "As": 19.0}}, "ground_state": {"method": "r²SCAN", "program": "our DFT code", "energy_above_hull_meV_per_atom": 0, "magnetic_order": "none"}, "notes_on_the_results": {"notes": ["The remaining notes are on the crystal's structure and ground state.", "In r²SCAN, a gap as narrow as this crystal's is often half the real one, or less."]}, "run_times": {"this_property": ["Our DFT code, r²SCAN single point with Bader charges (12 atoms, 384 k-points): 20 s on 16 vCPUs (AMD EPYC)."]}}